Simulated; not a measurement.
{"series": "Diffusion of Be along the Σ3 (112)[1-10] symmetric tilt boundary of metals", "what_changes": "the host", "about": "These values are gathered from the members' own records, and the series may have further members that aren't given here. A pair of members is compared in the methods that have both. The methods disagree on it if two put it in opposite orders, each by more than any stated margin, and it's otherwise too close to tell if one is within that margin. Signs are counted likewise. A percentage is null where the mean size is within the margin. Agreement between methods doesn't show that they're right.", "quantities": [{"quantity": "activation energy in the easiest direction, in eV", "methods_and_checks": ["r²SCAN forms and saddles in the DFT code, from a learned potential's search, with the other methods as single points on those structures, scaled to their own lattices. They're at 0 K, with one defect in a small periodic cell. Each activation energy counts from the lowest state in its own cell, so a boundary that binds the mover can have a higher one than the crystal and still carry more. H, B, C, N and O were made to travel only as interstitials. This sort missed its lab check, of activation energies in metals. Differences between guests in one metal were off by 0.41 eV, or 148% of their measured size. Differences between metals' self-diffusion were off by 0.50 eV, or 54% of their measured size. Most guests' measurements are of the triple product, which includes segregation, and were compared with the route's top over the guest in the perfect crystal. The median of three of our higher-energy boundaries stood for a polycrystal. Each was taken in its easiest direction, though a real polycrystal needs the harder ones too."], "members": [{"member": "Cu (fcc)", "note": "For Be as an interstitial, or on a site beside an interstitial Cu atom, at the boundary: in this narrow cell it can travel through its periodic image, by a closed row of displaced atoms or by leaving a part of itself behind, which is no lone defect's route. Such forms, and the hops whose proposed paths do so, were set aside. For Be as an interstitial, or on a site beside an interstitial Cu atom, at the boundary: at its highest point along [1-10] the two sides have sheared by 0.7 Å, which one defect couldn't do to a wide boundary, so that barrier may depend on the cell's width.", "r²SCAN": 1.13, "PBEsol": 1.14, "RPBE": 0.94}, {"member": "Mo (bcc)", "note": "For Be as an interstitial, or on a site beside an interstitial Mo atom, at the boundary: at its highest point along [1-10] the two sides have sheared by 0.4 Å, which one defect couldn't do to a wide boundary, so that barrier may depend on the cell's width.", "r²SCAN": 2.88, "PBEsol": 2.9, "RPBE": 2.72}], "agreement": {"margin": 0.05, "all methods": {"on_each_member's_sign": {"agree": 2, "disagree": 0}, "on_each_pair's_order": {"agree": 1, "disagree": 0}}, "PBEsol against r²SCAN": {"on_each_member's_sign": {"agree": 2, "disagree": 0}, "on_each_pair's_order": {"agree": 1, "disagree": 0}, "mean_difference": 0.015, "mean_absolute_difference_as_percent_of_the_mean_size": 0.7, "mean_absolute_difference_in_changes_between_members_as_percent_of_their_mean_size": 0.6}, "RPBE against r²SCAN": {"on_each_member's_sign": {"agree": 2, "disagree": 0}, "on_each_pair's_order": {"agree": 1, "disagree": 0}, "mean_difference": -0.175, "mean_absolute_difference_as_percent_of_the_mean_size": 8.7, "mean_absolute_difference_in_changes_between_members_as_percent_of_their_mean_size": 1.7}}}, {"quantity": "segregation energy of the lowest state, in eV (negative where it's bound)", "methods_and_checks": ["r²SCAN forms and saddles in the DFT code, from a learned potential's search, with the other methods as single points on those structures, scaled to their own lattices. They're at 0 K, with one defect in a small periodic cell. Each activation energy counts from the lowest state in its own cell, so a boundary that binds the mover can have a higher one than the crystal and still carry more. H, B, C, N and O were made to travel only as interstitials. This sort missed its lab check, of activation energies in metals. Differences between guests in one metal were off by 0.41 eV, or 148% of their measured size. Differences between metals' self-diffusion were off by 0.50 eV, or 54% of their measured size. Most guests' measurements are of the triple product, which includes segregation, and were compared with the route's top over the guest in the perfect crystal. The median of three of our higher-energy boundaries stood for a polycrystal. Each was taken in its easiest direction, though a real polycrystal needs the harder ones too."], "members": [{"member": "Cu (fcc)", "note": "For Be as an interstitial, or on a site beside an interstitial Cu atom, at the boundary: in this narrow cell it can travel through its periodic image, by a closed row of displaced atoms or by leaving a part of itself behind, which is no lone defect's route. Such forms, and the hops whose proposed paths do so, were set aside. For Be as an interstitial, or on a site beside an interstitial Cu atom, at the boundary: at its highest point along [1-10] the two sides have sheared by 0.7 Å, which one defect couldn't do to a wide boundary, so that barrier may depend on the cell's width.", "r²SCAN": -0.22, "PBEsol": -0.23, "RPBE": -0.22}, {"member": "Mo (bcc)", "note": "For Be as an interstitial, or on a site beside an interstitial Mo atom, at the boundary: at its highest point along [1-10] the two sides have sheared by 0.4 Å, which one defect couldn't do to a wide boundary, so that barrier may depend on the cell's width.", "r²SCAN": -0.18, "PBEsol": -0.12, "RPBE": -0.14}], "agreement": {"margin": 0.05, "all methods": {"on_each_member's_sign": {"agree": 2, "disagree": 0}, "on_each_pair's_order": {"agree": 0, "disagree": 0, "too_close_to_tell": 1}}, "PBEsol against r²SCAN": {"on_each_member's_sign": {"agree": 2, "disagree": 0}, "on_each_pair's_order": {"agree": 0, "disagree": 0, "too_close_to_tell": 1}, "mean_difference": 0.025, "mean_absolute_difference_as_percent_of_the_mean_size": 17.5, "mean_absolute_difference_in_changes_between_members_as_percent_of_their_mean_size": null}, "RPBE against r²SCAN": {"on_each_member's_sign": {"agree": 2, "disagree": 0}, "on_each_pair's_order": {"agree": 0, "disagree": 0, "too_close_to_tell": 1}, "mean_difference": 0.02, "mean_absolute_difference_as_percent_of_the_mean_size": 10.0, "mean_absolute_difference_in_changes_between_members_as_percent_of_their_mean_size": null}}}, {"quantity": "activation energy in the easiest direction less the perfect crystal's, in eV", "methods_and_checks": ["r²SCAN forms and saddles in the DFT code, from a learned potential's search, with the other methods as single points on those structures, scaled to their own lattices. They're at 0 K, with one defect in a small periodic cell. Each activation energy counts from the lowest state in its own cell, so a boundary that binds the mover can have a higher one than the crystal and still carry more. H, B, C, N and O were made to travel only as interstitials. This sort missed its lab check, of activation energies in metals. Differences between guests in one metal were off by 0.41 eV, or 148% of their measured size. Differences between metals' self-diffusion were off by 0.50 eV, or 54% of their measured size. Most guests' measurements are of the triple product, which includes segregation, and were compared with the route's top over the guest in the perfect crystal. The median of three of our higher-energy boundaries stood for a polycrystal. Each was taken in its easiest direction, though a real polycrystal needs the harder ones too."], "members": [{"member": "Cu (fcc)", "note": "For Be as an interstitial, or on a site beside an interstitial Cu atom, at the boundary: in this narrow cell it can travel through its periodic image, by a closed row of displaced atoms or by leaving a part of itself behind, which is no lone defect's route. Such forms, and the hops whose proposed paths do so, were set aside. For Be as an interstitial, or on a site beside an interstitial Cu atom, at the boundary: at its highest point along [1-10] the two sides have sheared by 0.7 Å, which one defect couldn't do to a wide boundary, so that barrier may depend on the cell's width.", "r²SCAN": -0.67, "PBEsol": -0.75, "RPBE": -0.63}, {"member": "Mo (bcc)", "note": "For Be as an interstitial, or on a site beside an interstitial Mo atom, at the boundary: at its highest point along [1-10] the two sides have sheared by 0.4 Å, which one defect couldn't do to a wide boundary, so that barrier may depend on the cell's width.", "r²SCAN": -1.08, "PBEsol": -1.06, "RPBE": -1.0}], "agreement": {"margin": 0.05, "all methods": {"on_each_member's_sign": {"agree": 2, "disagree": 0}, "on_each_pair's_order": {"agree": 1, "disagree": 0}}, "PBEsol against r²SCAN": {"on_each_member's_sign": {"agree": 2, "disagree": 0}, "on_each_pair's_order": {"agree": 1, "disagree": 0}, "mean_difference": -0.03, "mean_absolute_difference_as_percent_of_the_mean_size": 5.7, "mean_absolute_difference_in_changes_between_members_as_percent_of_their_mean_size": 24.4}, "RPBE against r²SCAN": {"on_each_member's_sign": {"agree": 2, "disagree": 0}, "on_each_pair's_order": {"agree": 1, "disagree": 0}, "mean_difference": 0.06, "mean_absolute_difference_as_percent_of_the_mean_size": 6.9, "mean_absolute_difference_in_changes_between_members_as_percent_of_their_mean_size": 9.8}}}, {"quantity": "activation energy of that mover's dilute flux in the easiest direction less the perfect crystal's, in eV (with the segregation energy counted)", "methods_and_checks": ["r²SCAN forms and saddles in the DFT code, from a learned potential's search, with the other methods as single points on those structures, scaled to their own lattices. They're at 0 K, with one defect in a small periodic cell. Each activation energy counts from the lowest state in its own cell, so a boundary that binds the mover can have a higher one than the crystal and still carry more. H, B, C, N and O were made to travel only as interstitials. This sort missed its lab check, of activation energies in metals. Differences between guests in one metal were off by 0.41 eV, or 148% of their measured size. Differences between metals' self-diffusion were off by 0.50 eV, or 54% of their measured size. Most guests' measurements are of the triple product, which includes segregation, and were compared with the route's top over the guest in the perfect crystal. The median of three of our higher-energy boundaries stood for a polycrystal. Each was taken in its easiest direction, though a real polycrystal needs the harder ones too."], "members": [{"member": "Cu (fcc)", "note": "For Be as an interstitial, or on a site beside an interstitial Cu atom, at the boundary: in this narrow cell it can travel through its periodic image, by a closed row of displaced atoms or by leaving a part of itself behind, which is no lone defect's route. Such forms, and the hops whose proposed paths do so, were set aside. For Be as an interstitial, or on a site beside an interstitial Cu atom, at the boundary: at its highest point along [1-10] the two sides have sheared by 0.7 Å, which one defect couldn't do to a wide boundary, so that barrier may depend on the cell's width.", "r²SCAN": -0.89, "PBEsol": -0.99, "RPBE": -0.85}, {"member": "Mo (bcc)", "note": "For Be as an interstitial, or on a site beside an interstitial Mo atom, at the boundary: at its highest point along [1-10] the two sides have sheared by 0.4 Å, which one defect couldn't do to a wide boundary, so that barrier may depend on the cell's width.", "r²SCAN": -1.26, "PBEsol": -1.18, "RPBE": -1.15}], "agreement": {"margin": 0.05, "all methods": {"on_each_member's_sign": {"agree": 2, "disagree": 0}, "on_each_pair's_order": {"agree": 1, "disagree": 0}}, "PBEsol against r²SCAN": {"on_each_member's_sign": {"agree": 2, "disagree": 0}, "on_each_pair's_order": {"agree": 1, "disagree": 0}, "mean_difference": -0.01, "mean_absolute_difference_as_percent_of_the_mean_size": 8.4, "mean_absolute_difference_in_changes_between_members_as_percent_of_their_mean_size": 48.6}, "RPBE against r²SCAN": {"on_each_member's_sign": {"agree": 2, "disagree": 0}, "on_each_pair's_order": {"agree": 1, "disagree": 0}, "mean_difference": 0.075, "mean_absolute_difference_as_percent_of_the_mean_size": 7.0, "mean_absolute_difference_in_changes_between_members_as_percent_of_their_mean_size": 18.9}}}]}